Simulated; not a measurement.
{"series": "Ordered monolayers: R–SO₃H → RSO₃* + ½ H₂; bare RuAl(110); 3.19 molecules per nm²", "what_changes": "the tail", "about": "These values are gathered from the members' own records, and the series may have further members that aren't given here. A pair of members is compared in the methods that have both. The methods disagree on it if two put it in opposite orders, each by more than any stated margin, and it's otherwise too close to tell if one is within that margin. Signs are counted likewise. A percentage is null where the mean size is within the margin. Agreement between methods doesn't show that they're right.", "quantities": [{"quantity": "the energy of the equation, per molecule, in eV", "methods_and_checks": ["Plane-wave PAW DFT in VASP 6.6.1, at 0 K with no vibrations. rev-vdW-DF2 relaxed the structures, and r²SCAN+rVV10, optB88-vdW and BEEF-vdW are single points on those. These calculations missed our marks against measured monolayers, as their changes of work function are off by 69 to 87%, mostly too negative, and their energies are unchecked. A second, harder search of 55 random layers found a packing over 0.1 eV lower for 3 of them, by up to 0.3 eV (16%). It moved their changes of work function, which depend strongly on the packing, by about 0.14 eV (12%) on average, and by up to 1.6 eV."], "members": [{"member": "R = butyl", "rev-vdW-DF2": -1.9, "r²SCAN+rVV10": -2.06, "optB88-vdW": -2.13, "BEEF-vdW": -1.44}, {"member": "R = phenyl", "note": "A ring has leant over, and binds the metal through its own carbons, so its values are unlike an upright layer's, which in BEEF-vdW is often the lower.", "rev-vdW-DF2": -2.11, "r²SCAN+rVV10": -2.38, "optB88-vdW": -2.1, "BEEF-vdW": -1.19}, {"member": "R = octyl", "rev-vdW-DF2": -2.19, "r²SCAN+rVV10": -2.33, "optB88-vdW": -2.55, "BEEF-vdW": -1.81}, {"member": "R = 1H,1H,2H,2H-perfluorodecyl", "rev-vdW-DF2": -2.37, "r²SCAN+rVV10": -2.63, "optB88-vdW": -2.95, "BEEF-vdW": -2.28}, {"member": "R = dodecyl", "rev-vdW-DF2": -2.52, "r²SCAN+rVV10": -2.65, "optB88-vdW": -3.01, "BEEF-vdW": -2.1}, {"member": "R = octadecyl", "rev-vdW-DF2": -3.06, "r²SCAN+rVV10": -3.18, "optB88-vdW": -3.78, "BEEF-vdW": -2.43}], "agreement": {"margin": 0.1, "all methods": {"on_each_member's_sign": {"agree": 6, "disagree": 0}, "on_each_pair's_order": {"agree": 12, "disagree": 2, "too_close_to_tell": 1}}, "r²SCAN+rVV10 against rev-vdW-DF2": {"on_each_member's_sign": {"agree": 6, "disagree": 0}, "on_each_pair's_order": {"agree": 13, "disagree": 0, "too_close_to_tell": 2}, "mean_difference": -0.18, "mean_absolute_difference_as_percent_of_the_mean_size": 7.6, "mean_absolute_difference_in_changes_between_members_as_percent_of_their_mean_size": 16.1}, "optB88-vdW against rev-vdW-DF2": {"on_each_member's_sign": {"agree": 6, "disagree": 0}, "on_each_pair's_order": {"agree": 12, "disagree": 0, "too_close_to_tell": 3}, "mean_difference": -0.395, "mean_absolute_difference_as_percent_of_the_mean_size": 16.9, "mean_absolute_difference_in_changes_between_members_as_percent_of_their_mean_size": 67.0}, "BEEF-vdW against rev-vdW-DF2": {"on_each_member's_sign": {"agree": 6, "disagree": 0}, "on_each_pair's_order": {"agree": 12, "disagree": 2, "too_close_to_tell": 1}, "mean_difference": 0.483, "mean_absolute_difference_as_percent_of_the_mean_size": 20.5, "mean_absolute_difference_in_changes_between_members_as_percent_of_their_mean_size": 68.5}}}, {"quantity": "the change of work function, in eV", "methods_and_checks": ["Plane-wave PAW DFT in VASP 6.6.1, at 0 K with no vibrations. rev-vdW-DF2 relaxed the structures, and r²SCAN+rVV10, optB88-vdW and BEEF-vdW are single points on those. These calculations missed our marks against measured monolayers, as their changes of work function are off by 69 to 87%, mostly too negative, and their energies are unchecked. A second, harder search of 55 random layers found a packing over 0.1 eV lower for 3 of them, by up to 0.3 eV (16%). It moved their changes of work function, which depend strongly on the packing, by about 0.14 eV (12%) on average, and by up to 1.6 eV."], "members": [{"member": "R = butyl", "rev-vdW-DF2": -2.04, "r²SCAN+rVV10": -2.05, "optB88-vdW": -2.01, "BEEF-vdW": -1.91}, {"member": "R = phenyl", "note": "A ring has leant over, and binds the metal through its own carbons, so its values are unlike an upright layer's, which in BEEF-vdW is often the lower.", "rev-vdW-DF2": -1.4, "r²SCAN+rVV10": -1.44, "optB88-vdW": -1.37, "BEEF-vdW": -1.26}, {"member": "R = octyl", "rev-vdW-DF2": -0.88, "r²SCAN+rVV10": -0.85, "optB88-vdW": -0.84, "BEEF-vdW": -0.74}, {"member": "R = 1H,1H,2H,2H-perfluorodecyl", "rev-vdW-DF2": 0.48, "r²SCAN+rVV10": 0.51, "optB88-vdW": 0.52, "BEEF-vdW": 0.64}, {"member": "R = dodecyl", "rev-vdW-DF2": -0.87, "r²SCAN+rVV10": -0.85, "optB88-vdW": -0.83, "BEEF-vdW": -0.73}, {"member": "R = octadecyl", "rev-vdW-DF2": -0.96, "r²SCAN+rVV10": -0.97, "optB88-vdW": -0.93, "BEEF-vdW": -0.84}], "agreement": {"margin": 0.3, "all methods": {"on_each_member's_sign": {"agree": 6, "disagree": 0}, "on_each_pair's_order": {"agree": 12, "disagree": 0, "too_close_to_tell": 3}}, "r²SCAN+rVV10 against rev-vdW-DF2": {"on_each_member's_sign": {"agree": 6, "disagree": 0}, "on_each_pair's_order": {"agree": 12, "disagree": 0, "too_close_to_tell": 3}, "mean_difference": 0.00333, "mean_absolute_difference_as_percent_of_the_mean_size": 2.1, "mean_absolute_difference_in_changes_between_members_as_percent_of_their_mean_size": 3.5}, "optB88-vdW against rev-vdW-DF2": {"on_each_member's_sign": {"agree": 6, "disagree": 0}, "on_each_pair's_order": {"agree": 12, "disagree": 0, "too_close_to_tell": 3}, "mean_difference": 0.035, "mean_absolute_difference_as_percent_of_the_mean_size": 3.2, "mean_absolute_difference_in_changes_between_members_as_percent_of_their_mean_size": 0.6}, "BEEF-vdW against rev-vdW-DF2": {"on_each_member's_sign": {"agree": 6, "disagree": 0}, "on_each_pair's_order": {"agree": 12, "disagree": 0, "too_close_to_tell": 3}, "mean_difference": 0.138, "mean_absolute_difference_as_percent_of_the_mean_size": 12.5, "mean_absolute_difference_in_changes_between_members_as_percent_of_their_mean_size": 1.6}}}]}